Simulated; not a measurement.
{"reaction": "TaH(NH2)2Cp2 + NH3 → Ta(NH2)3Cp2 + H2", "what": "Protolysis in the gas: the NH2 of NH3 takes the place of H on Ta, and that leaves with its H.", "abbreviations": {"Cp": "cyclopentadienyl, C5H5"}, "about": "One reaction of two uncharged molecules in the gas. The first is a precursor for atomic layer or chemical vapour deposition, a fragment of one or the product of its earlier exchanges, and the other a co-reactant, etchant, by-product or radical that it may meet. Such reactions run where doses overlap, and are only analogues of those on a surface. The reaction was listed by rule, so the same pair may react faster in another way, and its molecules may never have been made. Each is taken as a monomer, though some, such as BH3 and many of Al's, dimerise. Formulas show which atoms are joined, and no multiple bonds.", "method": {"program": "PySCF 2.15.1, in Gaussian basis sets with density fitting. Elements beyond Kr have scalar-relativistic core potentials, and lighter ones no relativity.", "search": "The learned potential OrbMol-v2 searched each molecule's shapes, conformers and spins. It sought the path from random guesses with the bonds half made, and by drawing the free molecules together, and followed each saddle down on both sides. Isomers of one complex are taken to interconvert freely.", "structures": "The lowest few forms of each molecule and the lowest path's saddles were relaxed in ωB97X-D3(BJ), in def2-TZVP with def2-SVP on C and H. So were that path's intermediates, and the reactants' complex and the deepest one where the potential binds them by over 34 kJ/mol, in one whole spin. That functional also gave the harmonic vibrations (by finite differences), the dipoles, the Mayer bond orders and the Hirshfeld charges, whose free atoms are spherical, spin-restricted Hartree–Fock ones.", "energies": "Single points on those structures in def2-TZVPD, with no counterpoise correction. ωB97M-V is the main method, and each molecule has the spin that is lowest in it. Open shells are unrestricted, and so is a singlet saddle, pair's complex or molecule with a partly filled d shell, where ωB97X-D3(BJ) finds that lower. Those states were tested for stability only in that functional, from which the others start. The d⁰ molecules of Cr, Ru and Os were tested too, unless a doubt says otherwise, but are taken as open shells only where all four functionals prefer that by 8 kJ/mol or more, since exact exchange favours it. Other singlet molecules are restricted and untested. r²SCAN has no exact exchange, and usually puts barriers too low. Spin–orbit coupling is left out, but for the levels of free O, OH and halogen atoms, which are from separate first-order PBE0 runs in our DFT code.", "thermal_terms": "Ideal gases at 1 bar, of rigid rotors with unscaled harmonic vibrations, each in one conformer. The entropy of modes under about 100 cm⁻¹ is damped by Grimme's formula. All the methods share these terms.", "rates": "Transition-state theory from the free reactants over each saddle, with Eckart's tunnelling. That is in series with their meeting, as hard spheres 5 Å across, and with the products' parting, by detailed balance with such a meeting (or for a single product, with its falling apart at kT/h). They're forward rates, in the limit of high pressure, with any complex in a steady state. An error of 10 kJ/mol changes one eightfold at 300 °C. The shared entropies' error can be tenfold too, and isn't in the spread."}, "known_errors": ["Against measurements on small molecules, ωB97M-V missed three of our five marks. Its reaction enthalpies are off by 7 kJ/mol on average (8%) in 27 cases with no transition metal, which passed, and by 20 (24%) in 14 with one, which missed. Its 16 rates of abstraction are off threefold on average, which passed. Its 12 other rates are off twentyfold, and their changes between like cases by 106%, which missed. The worst are its only two of transition metals: Ti(NMe2)4 with NH3 is ten million times too slow, for no known reason, and Fe(CO)4 with H2, which changes spin, 20,000 times too fast. Its 20 activation energies are off by 7 kJ/mol (42%), which missed. In that order CCSD(T), which lacks that Ti case, is off by 6%, 16%, elevenfold, eightfold and 21%. Four more cases have no calculated rate. Nearly all the rates are of silanes and germanes, and none is of Mo, W, Ru, Rh or Ir, nor of an exchange between centres, a silylation, an addition to an oxo or a transfer of O.", "In 47 random cases with a rate, most of them small, a separate search from other random starts gave one over ten times higher in 1 (2%), by 300,000 times, and over ten times lower in 2.", "DFT refines only the potential's lowest saddle for a stage, unless that fails. "], "molecules": {"TaH(NH2)2Cp2": {"spin": "singlet", "reacting_bonds": ["Ta–H 1.76 Å, order 0.91"], "charges_e": ["Ta +0.50"], "dipole_D": 1.44, "symmetry_number": 1}, "NH3": {"spin": "singlet", "reacting_bonds": ["H–N 1.01 Å, order 1.00"], "dipole_D": 1.7, "symmetry_number": 3}, "Ta(NH2)3Cp2": {"spin": "singlet", "reacting_bonds": ["Ta–N 2.05 Å, order 1.15"], "charges_e": ["Ta +0.63"], "dipole_D": 3.15, "symmetry_number": 1}, "H2": {"spin": "singlet", "reacting_bonds": ["H–H 0.76 Å, order 1.00"], "dipole_D": 0.0, "symmetry_number": 2}}, "reaction_enthalpy_at_298_K_kJ_mol": {"ωB97M-V": -4.7, "PW6B95-D3(BJ)": 1.7, "PBE0-D3(BJ)": -3.3, "r²SCAN-D4": -26.1, "range": "27.8 kJ/mol, 311% of their mean size", "signs": "too near zero to tell"}, "of_which_zero_point_kJ_mol": -25.5, "reaction_entropy_at_298_K_J_mol_K": -16.7, "ωB97M-V_reaction_free_energy_at_1_bar_kJ_mol": {"100 °C": 1.5, "200 °C": 2.5, "300 °C": 3.1, "400 °C": 3.2}, "paths": [{"whole_spin": "singlet", "tries": 224, "path": "The lowest found. A lower one may exist.", "stages": [{"saddle_between": "the reactants' complex and the products' complex, by descents on the potential, whose saddle is like this one", "imaginary_mode_cm-1": "1150i", "enthalpy_over_the_free_reactants_at_298_K_kJ_mol": {"ωB97M-V": 92.4, "PW6B95-D3(BJ)": 97.1, "PBE0-D3(BJ)": 83.0, "r²SCAN-D4": 71.2, "range": "25.9 kJ/mol, 30% of their mean size", "signs": "agree"}, "of_which_zero_point_kJ_mol": -8.4, "entropy_at_298_K_J_mol_K": -152.6, "parting": ["Ta–H 2.02 Å, order 0.43", "H–N 1.42 Å, order 0.28"], "forming": ["Ta–N 2.19 Å, order 0.69", "H–H 0.96 Å, order 0.50"], "other_bonds_between_the_two": ["Ta–H 2.04 Å, order 0.21"], "charge_on_the_first_reactants_atoms_e": 0.03, "structure_Å": "Ta 0.00 0.00 0.00; C -1.50 -0.51 1.83; H -2.23 -1.31 1.68; C -1.69 0.86 1.54; H -2.58 1.32 1.12; C -0.48 1.54 1.82; H -0.28 2.60 1.67; C 0.45 0.59 2.33; H 1.47 0.80 2.62; C -0.19 -0.67 2.34; H 0.27 -1.60 2.66; C 2.39 2.21 0.56; H 1.90 3.10 0.17; C 3.27 2.17 1.61; H 3.58 3.01 2.23; C 3.73 0.79 1.77; H 4.44 0.45 2.53; C 3.13 0.02 0.82; H 3.28 -1.05 0.66; C 2.20 0.84 0.02; H 2.41 0.80 -1.06; H 0.01 1.81 -0.90; N 0.63 -1.90 0.00; H 0.78 -2.57 0.74; H 0.92 -2.28 -0.89; N -1.76 -0.08 -1.04; H -2.68 -0.04 -0.64; H -1.83 0.07 -2.04; N 0.58 -0.07 -2.11; H 0.27 1.22 -1.61; H 1.53 -0.26 -2.39; H -0.06 -0.52 -2.75"}], "lowest_complexes_found": [{"what": "the reactants' complex", "enthalpy_over_the_free_reactants_at_298_K_kJ_mol": {"ωB97M-V": -14.6, "PW6B95-D3(BJ)": -5.3, "PBE0-D3(BJ)": -15.4, "r²SCAN-D4": -20.8, "range": "15.5 kJ/mol, 111% of their mean size", "signs": "agree"}, "entropy_at_298_K_J_mol_K": -140.1, "parting": ["Ta–H 1.77 Å, order 0.91", "H–N 1.01 Å, order 0.94"], "forming": ["Ta–N 2.31 Å, order 0.57", "H–H 2.20 Å, order 0.00"], "charge_on_the_first_reactants_atoms_e": -0.2}]}], "rates": {"°C": [100, 200, 300, 400], "log10_rate_constant_cm3_per_molecule_and_s": {"ωB97M-V": [-26.9, -24.1, -22.2, -20.8], "PW6B95-D3(BJ)": [-27.5, -24.6, -22.6, -21.2], "PBE0-D3(BJ)": [-25.6, -23.0, -21.3, -20.1], "r²SCAN-D4": [-23.9, -21.8, -20.3, -19.2], "range": [3.6, 2.8, 2.3, 2.0]}, "ωB97M-V_log10_chance_per_collision": [-17.6, -14.9, -13.0, -11.7], "ωB97M-V_limited_at_300_°C_by": "a saddle", "ωB97M-V_tunnelling_factor_at_the_highest_saddle": [2.6, 1.8, 1.5, 1.3]}, "run_times": ["search over shapes, conformers and spins, with the learned potential OrbMol-v2, 2 runs (28 to 30 atoms): 239 to 304 s each on 16 vCPUs (AMD EPYC, Intel Xeon).", "ωB97X-D3(BJ) relaxations and vibrations, and single points in four functionals, in PySCF, 2 runs (28 to 30 atoms): 3,911 to 7,575 s each on 16 vCPUs (AMD EPYC).", "search over shapes, conformers and spins, with the learned potential OrbMol-v2, 2 runs (2 to 4 atoms): 12 s each on 4 vCPUs (AMD EPYC, Intel Xeon).", "ωB97X-D3(BJ) relaxations and vibrations, and single points in four functionals, in PySCF, 2 runs (2 to 4 atoms): 8 to 16 s each on 4 vCPUs (AMD EPYC).", "search for a reaction's path, with the learned potential OrbMol-v2, 2 runs (32 atoms): 1,153 to 1,317 s each on 16 vCPUs (Intel Xeon).", "ωB97X-D3(BJ) saddle search and vibrations, and single points in four functionals, in PySCF (32 atoms): 4,462 s on 16 vCPUs (Intel Xeon).", "ωB97X-D3(BJ) relaxation of a complex, its vibrations, and single points in four functionals, in PySCF (32 atoms): 8,111 s on 16 vCPUs (Intel Xeon)."]}